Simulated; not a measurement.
{"material": "I4₁/a BaAu₂O₄(101) on R-3m MgAl₂Se₄(0001)", "family": "junctions of semiconductors and insulators", "design": {"substrate": "MgAl2Se4", "film": "BaAu2O4", "fit": 1}, "method": "One abrupt interface between two stoichiometric slabs in vacuum, at 0 K, with the film strained to the substrate. Indices are on the axes of each space group's standard setting. Each crystal was relaxed beforehand in r²SCAN+rVV10 in VASP. The learned potential PET-MAD ranked its faces and endings, and with D3 chose the arrangement, and but for magnetic metals and some other magnets set the film's thinning and inner displacements and each slab's far face, which DFT holds as they are. r²SCAN+rVV10 in our DFT code (PAW, 480 eV, dipole correction) relaxed up to 6 Å on each side of the interface, and the same atoms of each slab alone, for up to three pairs of endings. The values are those of the pair with the highest work of separation less the cost of its two cuts, which is the potential's less what the bare slabs gain in DFT. Band edges are those of the unstrained bulk crystals in HSE06, plus any spin–orbit shift from r²SCAN in VASP, lined up by the atoms' potentials in each slab's middle, and followed to the interface along any field there.", "check_against_measurements": {"summary": "The valence offsets were compared with published measurements on 103 pairs, whatever face was measured, and the conduction offsets on 40, many of them derived from measured gaps. They were 0.91 and 0.93 eV off (root mean square). Half of the valence offsets were within 0.38 eV, but 19 missed by over 1 eV, and the worst by 3.9 eV. Sorted afterwards, those with a face that is said to be made neutral by a partly filled plane, or with a warning of a field, did no better than predicting no change, and those with a gap of over 6 eV were about 1.2 eV off. The work and the dipole are unchecked. About a fifth of the library was added after this comparison: most of its magnets, ordered alloys and semimetals, every crystal of over 24 atoms, and those with Pr, Nd or a noble gas.", "properties": {"valence offset": {"bar": "missed, with a mean error in a change of 0.92 eV, against a bar of 0.35 and 1.76 for predicting no change", "least_change_taken_as_resolved": "0.95 eV"}, "conduction offset": {"bar": "missed, with a mean error in a change of 0.70 eV, against a bar of 0.35 and 1.42 for predicting no change", "least_change_taken_as_resolved": "0.95 eV"}}}, "known_limit": "Our DFT code often warns that a k-mesh, which is shifted off Γ, lacks the crystal's symmetry. For 107 bulk crystals with that warning, the HSE06 gaps were within 0.1 eV of VASP's. Its effect on the slabs is untested.", "warnings": ["Nothing tests how far the two crystals would react in time, or whether this interface could be grown. Other faces, endings or oxygen contents can give very different values."], "caution": "Some of these results are doubtful; see the notes after them.", "substrate": {"formula": "MgAl2Se4", "space_group": "R-3m", "lattice_lengths_A": [3.874, 3.874, 38.571], "face": "(0001)", "cells_in_the_ending": 1, "outer_planes_before_relaxing": "Se, Al at 1.1 Å", "on_the_relaxed_bare_face": "each element's outermost atom lies at a depth of 0.0 Å for Se, 1.1 Å for Al and 4.8 Å for Mg", "hse06_gap_eV": 1.96, "r2scan_rvv10_gap_without_spin_orbit_coupling_eV": 1.75, "spin_orbit_coupling_included": true, "bare_ionisation_energy_eV": 5.38, "bare_electron_affinity_eV": 3.42}, "film": {"formula": "BaAu2O4", "space_group": "I4_1/a", "lattice_lengths_A": [6.426, 6.426, 10.284], "face": "(101)", "cells_in_the_ending": 2, "outer_planes_before_relaxing": "O, Au at 1.0 Å, Ba₂O₂ at 1.7 Å, O at 2.0 Å", "on_the_relaxed_bare_face": "each element's outermost atom lies at a depth of 0.0 Å for O, 1.1 Å for Au and 1.6 Å for Ba", "note": "The lattice lengths are the unstrained crystal's, and the bare levels the strained film's.", "hse06_gap_eV": 3.01, "r2scan_rvv10_gap_without_spin_orbit_coupling_eV": 1.83, "spin_orbit_coupling_included": true, "bare_ionisation_energy_eV": 6.02, "bare_electron_affinity_eV": 3.02}, "fit": "2 cells of BaAu₂O₄(101) on 6 of MgAl₂Se₄(0001), with [1-1-1] along [10-10], in 78.0 Å² and 196 atoms; the film is strained by +4.4% and −4.2% in the plane and +0.5% along its normal", "values": {"valence_offset_eV": -0.96, "conduction_offset_eV": 0.08, "work_of_separation_J_per_m2": 0.61, "shortest_distance_across_A": 1.78, "interface_dipole_eV": -0.32, "alignment": "between types I and II, as the two conduction edges are nearly level"}, "standard_errors": {}, "definitions": {"valence_offset_eV": "The film's valence edge less the substrate's.", "conduction_offset_eV": "The film's conduction edge less the substrate's.", "work_of_separation_J_per_m2": "The energy to part the interface into two relaxed slabs, with the film still strained.", "shortest_distance_across_A": "The shortest distance between an atom of the substrate and one of the film.", "interface_dipole_eV": "How far joining raises the film's levels against the substrate's, from where a common vacuum level puts them."}, "search": ["the learned potential PET-MAD, with D3's dispersion, relaxed 32 placings of 2 pairs of endings, and has a work of separation of 0.62 J/m² for this one", "MgAl₂Se₄ ends, before relaxing and in one cell of its face, in Se, Al at 1.1 Å", "BaAu₂O₄(101) is made neutral by a partly filled outer plane, and ends, before relaxing and in 2 cells of its face, in O, Au at 1.0 Å, Ba₂O₂ at 1.7 Å, O at 2.0 Å"], "other_endings": ["in the same DFT with BaAu₂O₄ ending in Au, Ba₂O₂ at 0.8 Å, O₂ at 1.0 Å, O₂ at 1.7 Å, which ranks 0.34 J/m² behind: valence offset −0.52 eV, conduction offset +0.53 eV, dipole −0.16 eV and work of separation 0.29 J/m², with a bare ionisation energy of 5.74 eV for BaAu₂O₄ and O–Se nearest across (its joined cell's furthest atom, of Au, moved 0.79 Å; less sure, for next to no gap in the joined cell and states deep in a bare slab's gap)"], "bonding": "shortest distance across 1.78 Å (O–Al, the film's atom first); contacts within 1.17 times their covalent radii and 0.7 Å of both atoms' shortest: O–Al 1.3 per nm² at 1.78 Å, Au–Se 1.3 per nm² at 2.52 Å, Ba–Se 2.6 per nm² at 3.28–3.38 Å", "structure": {"cell_A": [[0.0, 6.71, 0.0], [-11.622, 0.0, 0.0], [0.0, 0.0, 61.44]], "symbols": "Se Al Se Mg Se Al Se Se Al Se Mg Se Al Se Se Al Se Mg Se Al Se Se Al Se Mg Se Al Se Se Al Se Mg Se Al Se Se Al Se Mg Se Al Se Se Al Se Mg Se Al Se Se Al Se Mg Se Al Se Se Al Se Mg Se Al Se Se Al Se Mg Se Al Se Se Al Se Mg Se Al Se Se Al Se Mg Se Al Se O Au Ba Ba O O O O O O O Au Au Au Au Au Au O O O O O O O O Ba Ba Au Au Ba Ba O O O O O O O O Au Au Au Au Au Au O O O O O O O O Ba Ba Au Au Ba Ba O O O O O O O O Au Au Au Au Au Au O O O O O O O O Ba Ba Au Au Ba Ba O O O O O O O O Au Au Au Au Au Au O O O O O O O Ba Ba Au O", "substrate_atoms": 84, "positions_from_the_learned_potential_A": [[-5.81, 1.1, 6.97], [-7.75, 2.22, 8.03], [-7.75, 2.24, 10.31], [-5.81, 1.12, 11.75], [-5.81, 3.36, 13.18], [-7.75, 0.0, 15.47], [-5.81, 1.12, 16.52], [-5.81, 3.36, 19.84], [-5.81, 1.12, 20.89], [-5.81, 1.12, 23.17], [-7.75, 0.0, 24.61], [-7.78, 2.22, 25.97], [-7.83, 2.25, 28.23], [-7.74, 0.06, 29.34], [-7.74, 4.46, 6.97], [-9.68, 5.58, 8.03], [-9.68, 5.59, 10.31], [-7.75, 4.47, 11.75], [-7.75, 6.71, 13.18], [-9.69, 3.36, 15.47], [-7.75, 4.47, 16.52], [-7.75, 6.71, 19.84], [-7.75, 4.47, 20.89], [-7.75, 4.47, 23.17], [-9.69, 3.36, 24.61], [-9.68, 5.59, 26.03], [-9.64, 5.62, 28.3], [-9.64, 3.42, 29.41], [-1.93, 1.1, 6.97], [-3.87, 2.22, 8.03], [-3.87, 2.24, 10.31], [-1.94, 1.12, 11.75], [-1.94, 3.36, 13.18], [-3.87, 0.0, 15.47], [-1.94, 1.12, 16.52], [-1.94, 3.36, 19.84], [-1.94, 1.12, 20.89], [-1.94, 1.12, 23.17], [-3.87, 0.0, 24.61], [-3.84, 2.23, 26.34], [-3.91, 2.18, 28.78], [-3.92, 6.42, 29.36], [-3.87, 4.46, 6.97], [-5.81, 5.58, 8.03], [-5.81, 5.59, 10.31], [-3.87, 4.47, 11.75], [-3.87, 6.71, 13.18], [-5.81, 3.36, 15.47], [-3.87, 4.47, 16.52], [-3.87, 6.71, 19.84], [-3.87, 4.47, 20.89], [-3.87, 4.47, 23.17], [-5.81, 3.36, 24.61], [-5.83, 5.6, 25.95], [-5.84, 5.6, 28.22], [-6.05, 3.43, 29.22], [-9.68, 1.1, 6.97], [-11.62, 2.22, 8.03], [-11.62, 2.24, 10.31], [-9.69, 1.12, 11.75], [-9.69, 3.36, 13.18], [-0.0, 0.0, 15.47], [-9.69, 1.12, 16.52], [-9.69, 3.36, 19.84], [-9.69, 1.12, 20.89], [-9.69, 1.12, 23.17], [0.0, 0.0, 24.61], [-11.6, 2.24, 26.01], [-11.47, 2.35, 28.27], [-11.6, 0.1, 29.24], [-11.62, 4.46, 6.97], [-1.93, 5.58, 8.03], [-1.94, 5.59, 10.31], [0.0, 4.47, 11.75], [-0.0, 6.71, 13.18], [-1.94, 3.36, 15.47], [-11.62, 4.47, 16.52], [-0.0, 6.71, 19.84], [0.0, 4.47, 20.89], [-11.62, 4.47, 23.17], [-1.94, 3.36, 24.61], [-1.91, 5.59, 25.98], [-1.96, 5.71, 28.24], [-1.68, 3.52, 29.27], [-1.17, 2.85, 54.47], [-2.68, 3.2, 53.42], [-10.8, 3.0, 52.91], [-4.89, 6.68, 52.65], [-9.17, 0.94, 52.22], [-2.94, 4.95, 52.51], [-4.39, 2.6, 52.49], [-0.42, 1.13, 51.73], [-6.33, 4.45, 51.91], [-0.92, 3.57, 50.81], [-6.77, 0.17, 50.82], [-7.95, 1.79, 50.79], [-1.98, 1.86, 50.71], [-10.49, 0.45, 50.67], [-2.05, 5.22, 50.73], [-7.82, 5.18, 50.81], [-4.95, 3.51, 50.8], [-3.12, 0.19, 50.68], [-8.99, 3.52, 50.86], [-9.2, 6.0, 49.64], [-3.52, 2.63, 49.68], [-11.16, 0.96, 48.86], [-5.39, 4.47, 49.07], [-1.34, 5.42, 48.86], [-7.1, 2.14, 48.98], [-10.82, 3.84, 48.71], [-5.05, 0.48, 48.67], [-1.23, 0.51, 47.98], [-7.03, 3.91, 48.05], [-9.02, 0.59, 47.31], [-3.2, 3.94, 47.31], [-6.88, 5.7, 47.15], [-1.07, 2.35, 47.15], [-2.87, 6.65, 47.02], [-8.68, 3.3, 47.02], [-10.52, 5.1, 46.34], [-4.71, 1.74, 46.34], [-10.95, 0.81, 45.36], [-5.14, 4.17, 45.36], [-6.22, 5.84, 45.26], [-0.4, 5.84, 45.26], [-9.12, 4.15, 45.27], [-0.41, 2.48, 45.26], [-6.21, 2.48, 45.26], [-3.31, 0.8, 45.27], [-1.48, 4.15, 45.16], [-7.29, 0.8, 45.16], [-7.72, 3.22, 44.19], [-1.91, 6.58, 44.19], [-9.56, 5.02, 43.51], [-3.75, 1.66, 43.51], [-11.36, 2.61, 43.38], [-5.55, 5.97, 43.38], [-9.22, 1.01, 43.22], [-3.41, 4.37, 43.22], [-11.21, 4.42, 42.52], [-5.4, 1.07, 42.52], [-7.38, 4.47, 41.83], [-1.57, 1.12, 41.83], [-5.25, 2.88, 41.67], [-11.06, 6.23, 41.67], [-1.23, 3.83, 41.54], [-7.04, 0.47, 41.54], [-8.88, 2.27, 40.86], [-3.07, 5.63, 40.86], [-9.32, 4.7, 39.88], [-3.51, 1.34, 39.88], [-4.59, 3.01, 39.78], [-10.39, 3.01, 39.78], [-7.49, 1.33, 39.79], [-10.4, 6.36, 39.78], [-4.58, 6.36, 39.78], [-1.68, 4.68, 39.79], [-11.47, 1.32, 39.68], [-5.66, 4.68, 39.68], [-6.09, 0.4, 38.71], [-0.28, 3.75, 38.71], [-7.93, 2.19, 38.03], [-2.12, 5.54, 38.03], [-9.73, 6.5, 37.9], [-3.91, 3.14, 37.9], [-7.59, 4.9, 37.74], [-1.78, 1.54, 37.74], [-9.59, 1.58, 37.01], [-3.74, 4.98, 37.06], [-5.77, 1.64, 36.37], [-11.57, 5.02, 36.37], [-3.61, 0.07, 36.19], [-9.53, 3.35, 36.09], [-11.24, 1.03, 35.98], [-5.43, 4.53, 36.18], [-7.38, 6.17, 35.41], [-1.45, 2.89, 35.33], [-7.63, 1.96, 34.28], [-1.89, 5.33, 34.31], [-2.96, 0.3, 34.3], [-8.77, 0.29, 34.26], [-6.1, 5.01, 34.35], [-8.66, 3.68, 34.28], [-2.99, 3.64, 34.29], [-0.01, 1.99, 34.24], [-9.83, 5.31, 34.23], [-4.06, 1.95, 34.28], [-4.57, 4.33, 33.27], [-10.25, 1.05, 33.16], [-0.44, 2.92, 32.52], [-7.43, 4.48, 32.84], [-2.24, 0.59, 32.46], [-5.84, 2.31, 32.31], [-0.11, 5.62, 32.42], [-2.07, 2.36, 31.51], [-3.85, 2.25, 30.56]], "relaxed_positions_A": [[-5.81, 1.1, 6.97], [-7.75, 2.22, 8.03], [-7.75, 2.24, 10.31], [-5.81, 1.12, 11.75], [-5.81, 3.36, 13.18], [-7.75, 0.0, 15.47], [-5.81, 1.12, 16.52], [-5.81, 3.36, 19.84], [-5.81, 1.12, 20.89], [-5.81, 1.12, 23.17], [-7.75, 0.0, 24.61], [-7.78, 2.23, 25.97], [-7.83, 2.25, 28.24], [-7.75, 0.05, 29.35], [-7.74, 4.46, 6.97], [-9.68, 5.58, 8.03], [-9.68, 5.59, 10.31], [-7.75, 4.47, 11.75], [-7.75, 6.71, 13.18], [-9.69, 3.36, 15.47], [-7.75, 4.47, 16.52], [-7.75, 6.71, 19.84], [-7.75, 4.47, 20.89], [-7.75, 4.47, 23.17], [-9.69, 3.36, 24.61], [-9.68, 5.59, 26.04], [-9.65, 5.61, 28.31], [-9.64, 3.41, 29.42], [-1.93, 1.1, 6.97], [-3.87, 2.22, 8.03], [-3.87, 2.24, 10.31], [-1.94, 1.12, 11.75], [-1.94, 3.36, 13.18], [-3.87, 0.0, 15.47], [-1.94, 1.12, 16.52], [-1.94, 3.36, 19.84], [-1.94, 1.12, 20.89], [-1.94, 1.12, 23.17], [-3.87, 0.0, 24.61], [-3.85, 2.23, 26.36], [-3.92, 2.18, 28.8], [-3.93, 6.39, 29.39], [-3.87, 4.46, 6.97], [-5.81, 5.58, 8.03], [-5.81, 5.59, 10.31], [-3.87, 4.47, 11.75], [-3.87, 6.71, 13.18], [-5.81, 3.36, 15.47], [-3.87, 4.47, 16.52], [-3.87, 6.71, 19.84], [-3.87, 4.47, 20.89], [-3.87, 4.47, 23.17], [-5.81, 3.36, 24.61], [-5.83, 5.6, 25.95], [-5.84, 5.58, 28.22], [-6.06, 3.43, 29.25], [-9.68, 1.1, 6.97], [-11.62, 2.22, 8.03], [-11.62, 2.24, 10.31], [-9.69, 1.12, 11.75], [-9.69, 3.36, 13.18], [0.0, 0.0, 15.47], [-9.69, 1.12, 16.52], [-9.69, 3.36, 19.84], [-9.69, 1.12, 20.89], [-9.69, 1.12, 23.17], [0.0, 0.0, 24.61], [-11.6, 2.25, 26.02], [-11.47, 2.33, 28.28], [-11.6, 0.1, 29.27], [-11.62, 4.46, 6.97], [-1.93, 5.58, 8.03], [-1.94, 5.59, 10.31], [0.0, 4.47, 11.75], [0.0, 6.71, 13.18], [-1.94, 3.36, 15.47], [-11.62, 4.47, 16.52], [0.0, 6.71, 19.84], [0.0, 4.47, 20.89], [-11.62, 4.47, 23.17], [-1.94, 3.36, 24.61], [-1.91, 5.59, 25.99], [-1.97, 5.73, 28.25], [-1.68, 3.53, 29.29], [-1.18, 2.86, 54.44], [-2.68, 3.21, 53.38], [-10.8, 3.01, 52.87], [-4.9, 6.7, 52.61], [-9.18, 0.95, 52.18], [-2.94, 4.96, 52.47], [-4.39, 2.61, 52.46], [-0.42, 1.14, 51.7], [-6.33, 4.46, 51.88], [-0.93, 3.58, 50.78], [-6.77, 0.18, 50.79], [-7.95, 1.8, 50.76], [-1.99, 1.87, 50.68], [-10.49, 0.46, 50.64], [-2.06, 5.23, 50.7], [-7.82, 5.19, 50.78], [-4.95, 3.52, 50.77], [-3.12, 0.2, 50.65], [-8.99, 3.53, 50.83], [-9.21, 6.01, 49.61], [-3.53, 2.64, 49.65], [-11.17, 0.97, 48.82], [-5.39, 4.48, 49.03], [-1.35, 5.43, 48.83], [-7.1, 2.15, 48.95], [-10.83, 3.85, 48.68], [-5.05, 0.49, 48.64], [-1.24, 0.52, 47.95], [-7.03, 3.92, 48.02], [-9.02, 0.6, 47.27], [-3.21, 3.95, 47.27], [-6.88, 5.71, 47.12], [-1.07, 2.36, 47.12], [-2.87, 6.66, 46.99], [-8.68, 3.31, 46.99], [-10.52, 5.11, 46.31], [-4.71, 1.75, 46.31], [-10.95, 0.83, 45.33], [-5.14, 4.18, 45.33], [-6.22, 5.85, 45.23], [-0.4, 5.85, 45.23], [-9.12, 4.17, 45.23], [-0.41, 2.49, 45.23], [-6.21, 2.49, 45.23], [-3.31, 0.81, 45.23], [-1.48, 4.16, 45.13], [-7.29, 0.81, 45.13], [-7.72, 3.23, 44.15], [-1.91, 6.59, 44.15], [-9.56, 5.03, 43.48], [-3.75, 1.67, 43.48], [-11.36, 2.62, 43.35], [-5.55, 5.98, 43.35], [-9.23, 1.02, 43.19], [-3.42, 4.38, 43.19], [-11.21, 4.43, 42.49], [-5.4, 1.08, 42.49], [-7.39, 4.48, 41.79], [-1.58, 1.13, 41.79], [-5.25, 2.89, 41.64], [-11.06, 6.24, 41.64], [-1.24, 3.84, 41.51], [-7.05, 0.48, 41.51], [-8.89, 2.28, 40.83], [-3.08, 5.64, 40.83], [-9.32, 4.71, 39.85], [-3.51, 1.35, 39.85], [-4.59, 3.02, 39.75], [-10.39, 3.02, 39.75], [-7.49, 1.34, 39.75], [-10.4, 6.38, 39.75], [-4.58, 6.37, 39.75], [-1.68, 4.69, 39.75], [-11.47, 1.34, 39.65], [-5.66, 4.69, 39.65], [-6.09, 0.41, 38.67], [-0.28, 3.76, 38.67], [-7.93, 2.2, 38.0], [-2.12, 5.56, 38.0], [-9.73, 6.51, 37.87], [-3.92, 3.15, 37.87], [-7.6, 4.91, 37.71], [-1.78, 1.55, 37.71], [-9.6, 1.6, 36.99], [-3.75, 4.98, 37.04], [-5.78, 1.66, 36.35], [-11.58, 5.04, 36.35], [-3.63, 0.07, 36.16], [-9.54, 3.36, 36.08], [-11.25, 1.05, 35.98], [-5.41, 4.51, 36.14], [-7.34, 6.19, 35.37], [-1.45, 2.91, 35.31], [-7.62, 1.97, 34.29], [-1.9, 5.34, 34.3], [-2.96, 0.31, 34.28], [-8.76, 0.31, 34.25], [-6.09, 5.02, 34.32], [-8.65, 3.7, 34.29], [-2.99, 3.65, 34.27], [-0.02, 1.99, 34.23], [-9.81, 5.32, 34.23], [-4.06, 1.96, 34.27], [-4.57, 4.31, 33.24], [-10.24, 1.05, 33.16], [-0.43, 2.92, 32.51], [-7.43, 4.47, 32.84], [-2.22, 0.61, 32.47], [-5.85, 2.27, 32.31], [-0.08, 5.6, 32.42], [-2.06, 2.37, 31.5], [-3.83, 2.25, 30.58]], "largest_force_eV_per_A": 0.034}, "notes_on_the_results": {"warnings": ["Alone, the slab of BaAu₂O₄ has states deep in its gap, as a face that isn't fully reconstructed does. Its bare levels, the dipole and the work may therefore be far from a real surface's, and so may the line-up where the crystals hardly bond."]}, "run_times": ["structure search with the learned potential PET-MAD and D3 (196 atoms): 408 s on 16 vCPUs (AMD EPYC).", "r²SCAN+rVV10 potentials and edges of a bulk crystal in our DFT code, 2 runs (7 to 14 atoms): 7 to 10 s each on 16 vCPUs (AMD EPYC).", "HSE06 band edges of a bulk crystal in our DFT code, 2 runs (7 to 14 atoms): 10 to 18 s each on 16 vCPUs (AMD EPYC, Intel Xeon).", "r²SCAN+rVV10 relaxation of a slab in our DFT code, 5 runs (84 to 196 atoms): 102 to 1,177 s each on 16 vCPUs (AMD EPYC, Intel Xeon).", "r²SCAN+rVV10 single point of a slab in our DFT code, 5 runs (84 to 196 atoms): 49 to 402 s each on 16 vCPUs (AMD EPYC)."]}